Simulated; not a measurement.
{"material": "P-4m2 InGaP₂(100) [zincblende (110)] on P4₂/mnm RuIn₃(101)", "family": "junctions of semiconductors and insulators", "design": {"substrate": "RuIn3", "film": "InGaP2", "fit": 1}, "method": "One abrupt interface between two stoichiometric slabs in vacuum, at 0 K, with the film strained to the substrate. Indices are on the axes of each space group's standard setting. Each crystal was relaxed beforehand in r²SCAN+rVV10 in VASP. The learned potential PET-MAD ranked its faces and endings, and with D3 chose the arrangement, and but for magnetic metals and some other magnets set the film's thinning and inner displacements and each slab's far face, which DFT holds as they are. r²SCAN+rVV10 in our DFT code (PAW, 480 eV, dipole correction) relaxed up to 6 Å on each side of the interface, and the same atoms of each slab alone, for up to three pairs of endings. The values are those of the pair with the highest work of separation less the cost of its two cuts, which is the potential's less what the bare slabs gain in DFT. Band edges are those of the unstrained bulk crystals in HSE06, plus any spin–orbit shift from r²SCAN in VASP, lined up by the atoms' potentials in each slab's middle, and followed to the interface along any field there.", "check_against_measurements": {"summary": "The valence offsets were compared with published measurements on 103 pairs, whatever face was measured, and the conduction offsets on 40, many of them derived from measured gaps. They were 0.91 and 0.93 eV off (root mean square). Half of the valence offsets were within 0.38 eV, but 19 missed by over 1 eV, and the worst by 3.9 eV. Sorted afterwards, those with a face that is said to be made neutral by a partly filled plane, or with a warning of a field, did no better than predicting no change, and those with a gap of over 6 eV were about 1.2 eV off. The work and the dipole are unchecked. About a fifth of the library was added after this comparison: most of its magnets, ordered alloys and semimetals, every crystal of over 24 atoms, and those with Pr, Nd or a noble gas.", "properties": {"valence offset": {"bar": "missed, with a mean error in a change of 0.92 eV, against a bar of 0.35 and 1.76 for predicting no change", "least_change_taken_as_resolved": "0.95 eV"}, "conduction offset": {"bar": "missed, with a mean error in a change of 0.70 eV, against a bar of 0.35 and 1.42 for predicting no change", "least_change_taken_as_resolved": "0.95 eV"}}}, "warnings": ["Under this face, InGaP₂'s ordered cell has planes with unlike shares of In and Ga, where a random alloy's are alike. So its bare levels and the values belong to this ordering and ending, and needn't be the alloy's.", "InGaP₂ is a small ordered cell, which stands for a crystal whose mixed atoms are usually disordered. Its gap and band edges may differ from a random one's by a few tenths of an eV.", "Nothing tests how far the two crystals would react in time, or whether this interface could be grown. Other faces, endings or oxygen contents can give very different values."], "caution": "Some of these results are doubtful; see the notes after them.", "substrate": {"formula": "RuIn3", "space_group": "P4_2/mnm", "lattice_lengths_A": [7.008, 7.008, 7.279], "face": "(101)", "cells_in_the_ending": 1, "outer_planes_before_relaxing": "In, In₂ at 0.5 Å, Ru₂ at 1.7 Å, In₂ at 2.1 Å (the cut goes through a plane of In₂, and leaves it partly filled, with In)", "on_the_relaxed_bare_face": "each element's outermost atom lies at a depth of 0.0 Å for In and 1.5 Å for Ru", "hse06_gap_eV": 0.56, "r2scan_rvv10_gap_without_spin_orbit_coupling_eV": 0.38, "spin_orbit_coupling_included": true, "bare_ionisation_energy_eV": 4.57, "bare_electron_affinity_eV": 4.01}, "film": {"formula": "InGaP2", "space_group": "P-4m2", "lattice_lengths_A": [3.985, 3.985, 5.709], "face": "(100)", "cells_in_the_ending": 1, "outer_planes_before_relaxing": "InP, GaP at 2.0 Å", "on_the_relaxed_bare_face": "each element's outermost atom lies at a depth of 0.0 Å for P, 0.5 Å for In and 2.1 Å for Ga", "note": "The lattice lengths are the unstrained crystal's, and the bare levels the strained film's.", "hse06_gap_eV": 1.78, "r2scan_rvv10_gap_without_spin_orbit_coupling_eV": 1.39, "spin_orbit_coupling_included": true, "bare_ionisation_energy_eV": 5.46, "bare_electron_affinity_eV": 3.68}, "fit": "3 cells of InGaP₂(100) on 1 of RuIn₃(101), with [011] along [010], in 70.8 Å² and 152 atoms; the film is strained by +3.2% and +0.5% in the plane and −0.8% along its normal", "values": {"valence_offset_eV": -0.38, "conduction_offset_eV": 0.84, "work_of_separation_J_per_m2": 1.51, "shortest_distance_across_A": 2.41, "interface_dipole_eV": 0.51, "alignment": "straddling (type I), with the lower conduction edge in RuIn₃ and the higher valence edge in RuIn₃"}, "standard_errors": {"work_of_separation_J_per_m2": 0.03, "valence_offset_eV": 0.01, "conduction_offset_eV": 0.01, "interface_dipole_eV": 0.18, "shortest_distance_across_A": 0.03}, "definitions": {"valence_offset_eV": "The film's valence edge less the substrate's.", "conduction_offset_eV": "The film's conduction edge less the substrate's.", "work_of_separation_J_per_m2": "The energy to part the interface into two relaxed slabs, with the film still strained.", "shortest_distance_across_A": "The shortest distance between an atom of the substrate and one of the film.", "interface_dipole_eV": "How far joining raises the film's levels against the substrate's, from where a common vacuum level puts them.", "standard_errors": "Rough allowances for tied endings, a field in a slab, charge in r²SCAN's bands or a semimetal's gap on the k-mesh. They aren't statistical, and leave out the method's own error."}, "search": ["the learned potential PET-MAD, with D3's dispersion, relaxed 120 placings of 6 pairs of endings, and has a work of separation of 1.54 J/m² for this one", "RuIn₃ ends, before relaxing and in one cell of its face, in In, In₂ at 0.5 Å, Ru₂ at 1.7 Å, In₂ at 2.1 Å (the cut goes through a plane of In₂, and leaves it partly filled, with In)", "InGaP₂ ends, before relaxing and in one cell of its face, in InP, GaP at 2.0 Å", "InGaP₂'s indices are on its ordered cell's axes, and its (100) is the (110) face of its parent zincblende"], "other_endings": ["in the same DFT with InGaP₂ ending in GaP, InP at 2.0 Å, which ranks 0.06 J/m² behind: valence offset −0.36 eV, conduction offset +0.86 eV, dipole +0.87 eV and work of separation 1.45 J/m², with a bare ionisation energy of 5.80 eV for InGaP₂ and P–Ru nearest across (its joined cell's furthest atom, of Ga, moved 1.05 Å; less sure, for next to no gap in the joined cell and states deep in a bare slab's gap)", "in the same DFT with RuIn₃ ending in In, In at 0.5 Å, In at 1.1 Å, Ru₂ at 2.3 Å (the cut goes through a plane of In₂, and leaves it partly filled, with In), which ranks 0.16 J/m² behind: valence offset −0.21 eV, conduction offset +1.01 eV, dipole +0.80 eV and work of separation 1.28 J/m², with a bare ionisation energy of 4.45 eV for RuIn₃ and P–In nearest across (its joined cell's furthest atom, of In, moved 2.85 Å; less sure, for next to no gap in the joined cell, states deep in a bare slab's gap and a rearranged joined cell)", "another pair of endings ties with the first, in this ranking or in the potential's alone, so its values could have come first"], "bonding": "shortest distance across 2.41 Å (P–In, the film's atom first); contacts within 1.17 times their covalent radii and 0.7 Å of both atoms' shortest: P–In 2.8 per nm² at 2.41–2.51 Å, P–Ru 1.4 per nm² at 2.46 Å, In–Ru 1.4 per nm² at 2.83 Å, In–In 2.8 per nm² at 2.86–2.92 Å", "structure": {"cell_A": [[7.008, 0.0, 0.0], [0.0, 10.104, 0.0], [0.0, 0.0, 61.44]], "symbols": "In In In Ru Ru In In In In In In Ru Ru In In In In In In Ru Ru In In In In In In Ru Ru In In In In In In Ru Ru In In In In In In Ru Ru In In In In In In Ru Ru In In In In In In Ru Ru In In In In In In Ru Ru In In In In In In Ru Ru In In In Ga P In P Ga P In P Ga P In P Ga P In P Ga P In P Ga P In P Ga P In P Ga P In P Ga P In P Ga P In P Ga P In P Ga P In P Ga P In P Ga P In P Ga P In P Ga P In P Ga P In P Ga P In P", "substrate_atoms": 80, "positions_from_the_learned_potential_A": [[3.63, 2.98, 6.72], [4.43, 6.13, 7.03], [6.03, 0.99, 6.95], [1.07, 0.02, 8.39], [2.44, 4.94, 8.32], [1.06, 2.72, 8.56], [2.29, 7.78, 8.54], [3.54, 0.64, 8.89], [6.98, 5.75, 8.73], [6.0, 8.73, 9.31], [4.6, 3.76, 9.56], [5.91, 1.49, 9.84], [4.61, 6.53, 9.8], [2.35, 5.33, 10.96], [1.09, 0.24, 11.01], [3.52, 8.26, 11.46], [0.01, 3.19, 11.52], [4.59, 1.06, 12.05], [5.92, 6.11, 12.05], [1.09, 4.87, 13.24], [2.41, 9.92, 13.24], [1.09, 7.62, 13.61], [2.42, 2.57, 13.61], [3.5, 5.63, 14.02], [0.0, 0.58, 14.02], [5.92, 3.63, 14.43], [4.59, 8.68, 14.43], [5.92, 6.38, 14.81], [4.6, 1.33, 14.81], [2.42, 0.09, 16.0], [1.09, 5.14, 16.0], [3.5, 3.01, 16.55], [0.0, 8.06, 16.55], [4.59, 5.92, 17.09], [5.92, 0.87, 17.09], [1.09, 9.73, 18.29], [2.41, 4.68, 18.29], [1.09, 2.38, 18.66], [2.42, 7.43, 18.66], [3.5, 0.38, 19.07], [0.0, 5.44, 19.07], [5.92, 8.49, 19.48], [4.59, 3.44, 19.48], [5.92, 1.14, 19.86], [4.6, 6.19, 19.86], [2.42, 4.95, 21.05], [1.09, 10.0, 21.05], [3.5, 7.87, 21.6], [0.0, 2.81, 21.6], [4.59, 0.68, 22.14], [5.92, 5.73, 22.14], [1.09, 4.49, 23.34], [2.41, 9.54, 23.34], [1.09, 7.24, 23.71], [2.42, 2.19, 23.71], [3.5, 5.24, 24.12], [0.0, 0.19, 24.12], [5.92, 3.25, 24.53], [4.59, 8.3, 24.53], [5.92, 6.0, 24.91], [4.6, 0.95, 24.91], [2.43, 9.81, 26.1], [1.07, 4.76, 26.11], [3.5, 2.65, 26.63], [0.05, 7.66, 26.63], [4.64, 5.58, 27.2], [5.93, 0.51, 27.15], [1.11, 9.38, 28.35], [2.41, 4.34, 28.32], [1.03, 2.09, 28.74], [2.48, 7.13, 28.82], [3.49, 0.02, 29.16], [0.02, 5.06, 29.31], [5.91, 8.11, 29.47], [4.38, 3.07, 29.65], [5.87, 0.71, 29.9], [4.63, 5.89, 29.92], [2.47, 5.0, 31.1], [1.08, 9.82, 30.99], [6.35, 2.41, 31.69], [3.51, 5.83, 54.04], [1.5, 6.92, 54.72], [0.32, 6.04, 52.62], [4.92, 6.85, 52.46], [3.8, 6.03, 50.5], [1.57, 6.96, 50.56], [0.31, 6.03, 48.55], [4.9, 6.83, 48.55], [3.81, 6.05, 46.58], [1.59, 6.99, 46.58], [0.31, 6.03, 44.6], [4.9, 6.83, 44.6], [3.81, 6.05, 42.62], [1.59, 6.99, 42.63], [0.31, 6.03, 40.65], [4.9, 6.83, 40.65], [3.81, 6.05, 38.67], [1.59, 6.99, 38.67], [0.34, 6.07, 36.64], [4.9, 6.83, 36.6], [3.91, 6.1, 34.49], [1.65, 7.05, 34.66], [0.35, 6.16, 32.64], [4.93, 6.81, 32.22], [5.85, 2.47, 54.04], [3.84, 3.56, 54.72], [2.65, 2.67, 52.62], [0.24, 3.48, 52.46], [6.14, 2.67, 50.5], [3.9, 3.6, 50.56], [2.65, 2.67, 48.55], [0.23, 3.47, 48.55], [6.15, 2.69, 46.58], [3.93, 3.62, 46.58], [2.65, 2.67, 44.6], [0.23, 3.47, 44.6], [6.15, 2.69, 42.62], [3.93, 3.62, 42.63], [2.65, 2.67, 40.65], [0.23, 3.47, 40.65], [6.15, 2.69, 38.67], [3.93, 3.62, 38.67], [2.65, 2.68, 36.7], [0.26, 3.5, 36.83], [6.11, 2.59, 35.01], [3.99, 3.64, 34.76], [2.76, 2.68, 32.77], [0.41, 3.67, 33.42], [1.18, 9.2, 54.04], [6.17, 0.19, 54.72], [4.99, 9.41, 52.62], [2.58, 0.11, 52.46], [1.46, 9.4, 50.5], [6.24, 0.23, 50.56], [4.99, 9.4, 48.55], [2.57, 0.1, 48.55], [1.48, 9.42, 46.58], [6.26, 0.25, 46.58], [4.99, 9.4, 44.6], [2.57, 0.1, 44.6], [1.48, 9.42, 42.62], [6.26, 0.25, 42.63], [4.99, 9.4, 40.65], [2.57, 0.1, 40.65], [1.48, 9.42, 38.67], [6.26, 0.25, 38.67], [5.0, 9.38, 36.65], [2.58, 0.12, 36.74], [1.45, 9.44, 34.82], [6.2, 0.19, 34.6], [5.03, 9.5, 32.3], [2.61, 0.11, 32.91]], "relaxed_positions_A": [[3.63, 2.98, 6.72], [4.43, 6.13, 7.03], [6.03, 0.99, 6.95], [1.07, 0.02, 8.39], [2.44, 4.94, 8.32], [1.06, 2.72, 8.56], [2.29, 7.78, 8.54], [3.54, 0.64, 8.89], [6.98, 5.75, 8.73], [6.0, 8.73, 9.31], [4.6, 3.76, 9.56], [5.91, 1.49, 9.84], [4.61, 6.53, 9.8], [2.35, 5.33, 10.96], [1.09, 0.24, 11.01], [3.52, 8.26, 11.46], [0.01, 3.19, 11.52], [4.59, 1.06, 12.05], [5.92, 6.11, 12.05], [1.09, 4.87, 13.24], [2.41, 9.92, 13.24], [1.09, 7.62, 13.61], [2.42, 2.57, 13.61], [3.5, 5.63, 14.02], [0.0, 0.58, 14.02], [5.92, 3.63, 14.43], [4.59, 8.68, 14.43], [5.92, 6.38, 14.81], [4.6, 1.33, 14.81], [2.42, 0.09, 16.0], [1.09, 5.14, 16.0], [3.5, 3.01, 16.55], [0.0, 8.06, 16.55], [4.59, 5.92, 17.09], [5.92, 0.87, 17.09], [1.09, 9.73, 18.29], [2.41, 4.68, 18.29], [1.09, 2.38, 18.66], [2.42, 7.43, 18.66], [3.5, 0.38, 19.07], [0.0, 5.44, 19.07], [5.92, 8.49, 19.48], [4.59, 3.44, 19.48], [5.92, 1.14, 19.86], [4.6, 6.19, 19.86], [2.42, 4.95, 21.05], [1.09, 10.0, 21.05], [3.5, 7.87, 21.6], [0.0, 2.81, 21.6], [4.59, 0.68, 22.14], [5.92, 5.73, 22.14], [1.09, 4.49, 23.34], [2.41, 9.54, 23.34], [1.09, 7.24, 23.71], [2.42, 2.19, 23.71], [3.5, 5.24, 24.12], [0.0, 0.19, 24.12], [5.92, 3.25, 24.53], [4.59, 8.3, 24.53], [5.92, 6.0, 24.91], [4.6, 0.95, 24.91], [2.43, 9.83, 26.09], [1.08, 4.76, 26.09], [3.51, 2.64, 26.64], [0.04, 7.67, 26.61], [4.64, 5.53, 27.23], [5.92, 0.48, 27.17], [1.12, 9.35, 28.36], [2.39, 4.32, 28.34], [1.06, 2.03, 28.77], [2.47, 7.07, 28.79], [3.51, -0.07, 29.16], [0.01, 5.04, 29.24], [5.95, 8.07, 29.46], [4.35, 3.02, 29.63], [5.87, 0.67, 29.92], [4.64, 5.87, 30.02], [2.43, 5.0, 31.09], [1.08, 9.77, 31.0], [6.41, 2.46, 31.61], [3.51, 5.84, 54.07], [1.5, 6.93, 54.75], [0.31, 6.04, 52.65], [4.91, 6.85, 52.49], [3.79, 6.04, 50.53], [1.56, 6.97, 50.59], [0.31, 6.04, 48.59], [4.9, 6.84, 48.59], [3.81, 6.06, 46.61], [1.58, 6.99, 46.61], [0.31, 6.04, 44.64], [4.9, 6.84, 44.63], [3.81, 6.06, 42.66], [1.58, 6.99, 42.66], [0.31, 6.04, 40.68], [4.9, 6.84, 40.68], [3.81, 6.06, 38.7], [1.58, 6.99, 38.71], [0.33, 6.09, 36.68], [4.89, 6.84, 36.65], [3.89, 6.16, 34.53], [1.62, 7.07, 34.7], [0.34, 6.18, 32.65], [4.87, 6.81, 32.28], [5.84, 2.47, 54.07], [3.83, 3.56, 54.75], [2.64, 2.67, 52.65], [0.24, 3.48, 52.49], [6.13, 2.67, 50.53], [3.9, 3.6, 50.59], [2.64, 2.67, 48.59], [0.22, 3.47, 48.59], [6.14, 2.69, 46.61], [3.92, 3.63, 46.61], [2.64, 2.67, 44.64], [0.22, 3.47, 44.63], [6.14, 2.69, 42.66], [3.92, 3.63, 42.66], [2.64, 2.67, 40.68], [0.22, 3.47, 40.68], [6.14, 2.69, 38.7], [3.92, 3.63, 38.71], [2.65, 2.7, 36.73], [0.25, 3.51, 36.85], [6.11, 2.59, 35.02], [4.0, 3.68, 34.8], [2.74, 2.69, 32.85], [0.41, 3.68, 33.43], [1.17, 9.21, 54.07], [6.17, 0.19, 54.75], [4.98, 9.41, 52.65], [2.57, 0.11, 52.49], [1.46, 9.41, 50.53], [6.23, 0.23, 50.59], [4.98, 9.41, 48.59], [2.56, 0.1, 48.59], [1.47, 9.43, 46.61], [6.25, 0.26, 46.61], [4.98, 9.41, 44.64], [2.56, 0.1, 44.63], [1.47, 9.43, 42.66], [6.25, 0.26, 42.66], [4.98, 9.41, 40.68], [2.56, 0.1, 40.68], [1.47, 9.43, 38.7], [6.25, 0.26, 38.71], [4.99, 9.39, 36.7], [2.57, 0.14, 36.77], [1.43, 9.46, 34.85], [6.19, 0.2, 34.65], [5.06, 9.52, 32.33], [2.62, 0.12, 32.93]], "largest_force_eV_per_A": 0.054}, "notes_on_the_results": {"warnings": ["Alone, the slab of RuIn₃ has states deep in its gap, as a face that isn't fully reconstructed does. Its bare levels, the dipole and the work may therefore be far from a real surface's, and so may the line-up where the crystals hardly bond.", "The joined cell has next to no gap in r²SCAN, so the offsets depend on how the states there are filled."]}, "run_times": ["structure search with the learned potential PET-MAD and D3 (152 atoms): 587 s on 16 vCPUs (Intel Xeon).", "r²SCAN+rVV10 potentials and edges of a bulk crystal in our DFT code, 2 runs (4 to 16 atoms): 5 to 7 s each on 16 vCPUs (AMD EPYC).", "HSE06 band edges of a bulk crystal in our DFT code (16 atoms): 5 s on 60 vCPUs (AMD EPYC).", "HSE06 band edges of a bulk crystal in our DFT code (4 atoms): 8 s on 16 vCPUs (AMD EPYC).", "r²SCAN+rVV10 relaxation of a slab in our DFT code, 7 runs (72 to 152 atoms): 58 to 889 s each on 16 vCPUs (AMD EPYC, Intel Xeon).", "r²SCAN+rVV10 single point of a slab in our DFT code, 7 runs (72 to 152 atoms): 28 to 201 s each on 16 vCPUs (AMD EPYC)."]}